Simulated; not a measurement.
{"title": "Diffusion of Ar through NiSi₂, as an interstitial", "series": ["Ar in silicides, between the sites", "Light impurities in NiSi₂, between the sites"], "method": "Plane-wave PAW DFT in VASP 6.6.1, in a neutral periodic cell of the ideal crystal, of fixed size, with no spin–orbit coupling. The supercells have no spin, though PBEsol tested the guest's main structures for a moment. The learned potentials PET-MAD-S 1.6 and PET-OMat-S 1.0 proposed structures and shaped the optimiser's steps, and give none of the values. r²SCAN relaxed them with quicker settings: a coarse 2×2×2 k-mesh, a smearing of 0.2 eV, a cutoff of 400 eV, and softer PAW datasets, some with fewer semicore shells. Those also gave the guest's force constants, by central differences with the host held still. Its final energies are single points at 500 eV, with the recommended or harder datasets, on a 4×4×4 mesh in the coarse mesh's density (Harris's energy), extrapolated from a smearing of 0.1 eV to none. For those each structure was given any symmetry that it had within 0.1 Å, and stretched to those datasets' lattice, which was relaxed at 800 eV. r²SCAN+rVV10, PBEsol and RPBE gave single points at those structures on the coarse mesh, stretched to each one's own lattice (for r²SCAN+rVV10 only to first order, by the pressure), and take r²SCAN's correction for the mesh and its force constants. Each relaxed its own gases and elements.", "search": "Between them the potentials found 26 forms and tried 156 paths. r²SCAN's runs on those that could matter numbered 56 for single points, 3 for relaxations and 12 for searches for saddles. Each new saddle that converged was followed down to its ends. Twenty random cases were searched again, harder and from another seed but with the same potentials. They gave no path that was over 0.02 eV (1%) lower. The guest may push out a host atom that stays near, but the crystal has no other defect. In a real film, grain boundaries are often much faster than the lattice.", "definitions": "A migration barrier is the highest saddle of the lowest path found on which the guest can travel without end in those directions, over its lowest form. Directions are on the conventional cell's three axes. The diffusivity is a lone interstitial's, from harmonic transition-state theory for each hop found, summed over the crystal's network of them. It counts only the guest's own vibrations, and leaves out the host's, tunnelling, recrossing, expansion, melting and changes of phase. The theory fails where a barrier is under a few kT, and an error of 0.1 eV is 0.75 decades at 400 °C. The activation energy and D₀ are those of the tangent to ln D against 1/kT. The permeability is the interstitials' steady flux times a film's thickness, with 1 bar of each named gas on one side and no guest on the other. It assumes a dilute solution, surfaces in equilibrium with the gases, and that no compound of the guest forms, so under a reactive gas it's only a coefficient, to be scaled down to the guest's real activity. A relaxation volume is the defect's swelling of the crystal at a fixed shape: the rise in the cell's pressure times its volume, over the bulk modulus for an even scaling of the perfect crystal. A free crystal's can differ much where the crystal is anisotropic or its atoms shift under pressure, and a small one even in sign. The strain energy is roughly what the even swelling would release, and hasn't been taken off.", "known_errors": "We found no sound measurement for this sort of guest and host, so these values are unchecked. In tests, a still finer mesh moved barriers by up to 0.04 eV (3%) in eight cases, harder datasets at 600 eV by up to 0.01 eV (1%) in six, and a self-consistent density by as much in five. The fine mesh's own correction can be 0.2 eV (about 10%), so the path that the coarse one chose may not be quite the lowest. The cell's size wasn't tested. Relaxation volumes come from the coarse mesh, and were up to 12% off for five interstitials, and probably about 20% for copper's vacancy, though one doubtful test gave 50%. A hop that seemed to lie well under the highest had only one single point, which can miss its top.", "host": {"name": "NiSi₂", "structure": "fluorite", "space_group": "Fm-3m (225)", "r²SCAN lattice constants, Å": [5.385, 5.385, 5.385], "r²SCAN bulk modulus, under a uniform stretch with no relaxation, GPa": 159, "supercell": "192 sites, about 15 Å or more from their images", "formation energy, eV per atom": {"r²SCAN": -0.35, "r²SCAN+rVV10": -0.36, "PBEsol": -0.45, "RPBE": -0.31}, "r²SCAN mean Bader charges, e": {"Ni": -1.01, "Si": 0.51}}, "traps": "In r²SCAN, the Ni vacancy binds this guest by 3.36 eV. That vacancy isn't a plain one: with the guest a host atom takes another element's site. In r²SCAN, the Si vacancy binds this guest by 3.85 eV. With vacancies in equilibrium, r²SCAN has at most about 10^-26 of the guests as interstitials at 400 °C. So a measured diffusivity would be that much lower, unless the guest moves faster with vacancies, which wasn't calculated. Such traps lower the effective diffusivity, but not the steady permeation by interstitials.", "values": {"migration barrier in all three dimensions, eV": {"static": {"r²SCAN": 0.49, "r²SCAN+rVV10": 0.5, "PBEsol": 0.53, "RPBE": 0.48}, "with zero-point energies": {"r²SCAN": 0.48, "r²SCAN+rVV10": 0.48, "PBEsol": 0.5, "RPBE": 0.47}}, "agreement": "r²SCAN, r²SCAN+rVV10, PBEsol and RPBE put the lowest static barrier from 0.48 to 0.53 eV, a spread of 10% of r²SCAN's value.", "diffusivity": {"log₁₀ D, with D in m²/s": {"100 °C": {"r²SCAN": -13.8, "r²SCAN+rVV10": -13.9, "PBEsol": -13.1, "RPBE": -13.5}, "400 °C": {"r²SCAN": -10.9, "r²SCAN+rVV10": -10.9, "PBEsol": -10.5, "RPBE": -10.7}, "800 °C": {"r²SCAN": -9.6, "r²SCAN+rVV10": -9.6, "PBEsol": -9.3, "RPBE": -9.5}}, "activation energy at 400 °C, eV": {"r²SCAN": 0.48, "r²SCAN+rVV10": 0.48, "PBEsol": 0.42, "RPBE": 0.45}, "log₁₀ D₀ at 400 °C, with D₀ in m²/s": {"r²SCAN": -7.4, "r²SCAN+rVV10": -7.4, "PBEsol": -7.4, "RPBE": -7.3}}, "log₁₀ of the permeability, in atoms m⁻¹ s⁻¹": {"under Ar": {"100 °C": {"r²SCAN": -131.5, "r²SCAN+rVV10": -130.1, "PBEsol": -116.5, "RPBE": -118.3}, "400 °C": {"r²SCAN": -65.9, "r²SCAN+rVV10": -65.1, "PBEsol": -57.6, "RPBE": -58.6}, "800 °C": {"r²SCAN": -35.5, "r²SCAN+rVV10": -35.0, "PBEsol": -30.3, "RPBE": -30.9}}}}, "the lowest form, in r²SCAN": {"form": "The guest lies 0.78 Å from the nearest site, which is one of Si. Sites with no atom of their own within 0.7 Å: Si (0.8 Å from the guest), Si (1.9 Å from the guest). An atom of Si (3.0 Å from the guest) lies off the sites, or shares one. An atom of Si (3.0 Å from the guest) lies off the sites, or shares one.", "guest's nearest atoms' distances, Å": {"Ni": [2.35, 2.35, 2.94, 2.94], "Si": [2.91, 2.91, 2.91, 2.91, 2.96, 2.96]}, "guest's Bader charge, e": -0.12, "guest's Bader volume, Å³": 16.0, "quanta of the guest's vibrations, meV": [17, 26, 35], "relaxation volume, Å³": 30.4, "strain energy of the fixed cell, eV": 0.18, "atoms around the guest (x y z from it, Å)": "Ni -1.60 -1.60 -0.60; Ni 1.60 1.60 -0.60; Si 2.80 0.03 0.82; Si 0.03 2.80 0.82; Si -0.03 -2.80 0.82; Si -2.80 -0.03 0.82; Ni -1.42 1.42 2.16; Ni 1.42 -1.42 2.16; Si 0.82 0.82 -2.72; Si -0.82 -0.82 -2.72; Si 0.00 0.00 3.37; Si 0.00 -2.86 -1.85; Si -2.86 0.00 -1.85; Si 2.86 0.00 -1.85; Si 0.00 2.86 -1.85"}, "the highest saddle for travel in all three dimensions, in r²SCAN": {"on a hop in which": "an atom of Si moves 0.6 Å and the guest moves 0.58 Å", "form": "The guest lies 0.84 Å from the nearest site, which is one of Si. Site with no atom of its own within 0.7 Å: Si (0.8 Å from the guest). An atom of Si (2.7 Å from the guest) lies off the sites, or shares one.", "guest's nearest atoms' distances, Å": {"Ni": [2.31, 2.41], "Si": [2.37, 2.67, 2.93, 2.93, 2.95, 2.95]}, "guest's Bader charge, e": -0.19, "guest's Bader volume, Å³": 15.2, "quanta of the guest's vibrations across the path, meV": [14, 35], "relaxation volume, Å³": 32.1, "strain energy of the fixed cell, eV": 0.21, "atoms around the guest (x y z from it, Å)": "Ni -1.59 -1.59 -0.54; Si 0.37 0.37 -2.31; Ni 1.66 1.66 -0.57; Si -0.98 -0.98 2.28; Si -0.01 -2.80 0.86; Si -2.80 -0.01 0.86; Si 2.81 0.09 0.89; Si 0.09 2.81 0.89; Ni -1.37 1.43 2.27; Ni 1.43 -1.37 2.27; Si -0.01 -2.66 -1.87; Si -2.66 -0.01 -1.87; Si 2.82 0.09 -1.83; Si 0.09 2.82 -1.83"}, "path": {"about": "These hops can be repeated without end, with any steps between forms that differ by under 0.35 Å, which are taken to have no barrier and aren't listed. Energies here are r²SCAN's with the quicker settings, which can be 0.1 eV or more off, over form A, which is the lowest. A form with no energy wasn't fully relaxed in DFT, and its shape may be a learned potential's. A is in none of these hops, so the barrier includes their forms' height over it, and reaching them from A may cost more.", "forms": {"A": {"energy, eV": 0.0, "form": "The guest lies 0.78 Å from the nearest site, which is one of Si. Sites with no atom of their own within 0.7 Å: Si (0.8 Å from the guest), Si (1.9 Å from the guest). An atom of Si (3.0 Å from the guest) lies off the sites, or shares one. An atom of Si (3.0 Å from the guest) lies off the sites, or shares one.", "guest's nearest atoms' distances, Å": {"Ni": [2.35, 2.35, 2.94, 2.94], "Si": [2.91, 2.91, 2.91, 2.91, 2.96, 2.96]}}, "B": {"energy, eV": null, "form": "The guest lies 1.32 Å from the nearest site, which is one of Si. Sites with no atom of their own within 0.7 Å: Si (1.3 Å from the guest), Si (1.4 Å from the guest). An atom of Si (2.8 Å from the guest) lies off the sites, or shares one. An atom of Si (2.8 Å from the guest) lies off the sites, or shares one.", "guest's nearest atoms' distances, Å": {"Ni": [2.28, 2.28], "Si": [2.76, 2.76]}}, "C": {"energy, eV": null, "form": "The guest lies 1.09 Å from the nearest site, which is one of Si. Sites with no atom of their own within 0.7 Å: Si (1.1 Å from the guest), Si (1.6 Å from the guest). An atom of Si (2.3 Å from the guest) lies off the sites, or shares one. An atom of Si (2.6 Å from the guest) lies off the sites, or shares one.", "guest's nearest atoms' distances, Å": {"Ni": [2.31, 2.39], "Si": [2.34, 2.64, 2.99, 3.0]}}, "D": {"energy, eV": null, "form": "The guest lies 0.91 Å from the nearest site, which is one of Si. Sites with no atom of their own within 0.7 Å: Si (0.9 Å from the guest), Si (1.8 Å from the guest). An atom of Si (2.3 Å from the guest) lies off the sites, or shares one. An atom of Si (2.7 Å from the guest) lies off the sites, or shares one.", "guest's nearest atoms' distances, Å": {"Ni": [2.3, 2.43], "Si": [2.35, 2.69, 2.93, 2.94, 2.97, 2.97]}}, "E": {"energy, eV": null, "form": "The guest is on a site of Si, 0.58 Å from its centre. An atom of Si (2.6 Å from the guest) lies off the sites, or shares one.", "guest's nearest atoms' distances, Å": {"Ni": [2.27, 2.49, 2.67], "Si": [2.57, 2.63, 2.67, 2.79]}}}, "hops": [{"from": "B", "to": "C", "in which": "an atom of Si moves 0.8 Å", "top, eV": 0.5}, {"from": "D", "to": "E", "in which": "an atom of Si moves 0.6 Å and the guest moves 0.58 Å", "top, eV": 0.51}, {"from": "E", "to": "D", "in which": "an atom of Si moves 0.6 Å and the guest moves 0.58 Å", "top, eV": 0.51}, {"from": "C", "to": "B", "in which": "an atom of Si moves 0.8 Å", "top, eV": 0.5}]}, "run_times": ["a perfect crystal, relaxed in r²SCAN in VASP, 4 runs (1 to 3 atoms): 63 to 167 s each on 32 vCPUs (AMD EPYC, Intel Xeon).", "a perfect crystal, relaxed in PBEsol in VASP, 3 runs (1 to 3 atoms): 35 to 43 s each on 32 vCPUs (AMD EPYC, Intel Xeon).", "a perfect crystal, relaxed in RPBE in VASP, 3 runs (1 to 3 atoms): 33 to 74 s each on 32 vCPUs (AMD EPYC, Intel Xeon).", "a perfect crystal, relaxed in r²SCAN+rVV10 in VASP, 3 runs (1 to 3 atoms): 77 to 194 s each on 32 vCPUs (AMD EPYC, Intel Xeon).", "a reference gas, relaxed in r²SCAN in VASP, with its vibrations (1 atoms): 55 s on 16 vCPUs (AMD EPYC).", "a reference gas, relaxed in PBEsol in VASP, with its vibrations (1 atoms): 25 s on 16 vCPUs (Intel Xeon).", "a reference gas, relaxed in RPBE in VASP, with its vibrations (1 atoms): 31 s on 16 vCPUs (AMD EPYC).", "a reference gas, relaxed in r²SCAN+rVV10 in VASP, with its vibrations (1 atoms): 80 s on 16 vCPUs (Intel Xeon).", "single points in r²SCAN and r²SCAN+rVV10 in VASP, with Bader charges by critic2, and r²SCAN's levels on the fine mesh, 8 runs (192 to 193 atoms): 4,884 to 17,982 s each on 32 vCPUs (AMD EPYC, Intel Xeon).", "a PBEsol single point in VASP, on the coarse mesh, 8 runs (192 to 193 atoms): 1,613 to 4,953 s each on 16 vCPUs (AMD EPYC).", "a RPBE single point in VASP, on the coarse mesh, 8 runs (192 to 193 atoms): 2,512 to 4,714 s each on 16 vCPUs (AMD EPYC).", "a search with a learned potential, with no result as it ran out of memory: 179 s on 8 vCPUs (AMD EPYC).", "a search for forms and paths with the learned potential PET-MAD-S 1.6, which only proposes structures (193 atoms): 1,347 s on 32 vCPUs (Intel Xeon).", "a search for forms and paths with the learned potential PET-OMat-S 1.0, which only proposes structures (193 atoms): 1,136 s on 8 vCPUs (Intel Xeon).", "the choice of the next runs, with any further paths from the learned potential PET-MAD-S 1.6, 8 runs: 3 to 239 s each on 4 vCPUs (AMD EPYC, Intel Xeon).", "a r²SCAN single point in VASP, to screen a proposed structure, 56 runs (193 atoms): 1,671 to 6,921 s each on 16 vCPUs (AMD EPYC, Intel Xeon).", "a r²SCAN relaxation in VASP, with the guest's force constants, 3 runs (193 atoms): 7,939 to 11,381 s each on 32 vCPUs (AMD EPYC).", "a r²SCAN search for a saddle in VASP, with the guest's force constants and a descent to its ends, 9 runs (193 atoms): 4,072 to 30,437 s each on 32 vCPUs (AMD EPYC, Intel Xeon).", "a r²SCAN search for a saddle in VASP, from an elastic band, with the guest's force constants and a descent to its ends, 3 runs (193 atoms): 9,305 to 11,798 s each on 32 vCPUs (AMD EPYC, Intel Xeon).", "the choice of the next runs, with any further paths from the learned potential PET-MAD-S 1.6, 7 runs: 3 to 545 s each on 16 vCPUs (AMD EPYC 9755, Intel Xeon 6975P-C).", "PBEsol single points in VASP, with and without spin, 2 runs (193 atoms): 5,553 to 6,689 s each on 16 vCPUs (AMD EPYC)."]}